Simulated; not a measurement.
{"material": "perovskite SrTiO₃ with 7 Ca for Sr in 8 formula units, with its cations in a quasi-random order, stress-free", "wanted": "its energy against competing phases", "series": ["perovskite SrTiO₃ with 7 M for Sr in 8 formula units, with its cations in a quasi-random order, stress-free: M changes", "perovskite SrTiO₃ with n times 1 Ca for Sr, with its cations in a quasi-random order, stress-free: the share changes", "perovskite ATiO₃ with 7 Ca for A in 8 formula units, with its cations in a quasi-random order, stress-free: A changes"], "method": "Plane-wave PAW DFT in VASP 6.6.1 (a patched build, r10), at 0 K and without spin, in a neutral periodic cell, SrCa₇Ti₈O₂₄. It has a cutoff of 600 eV, mostly the GW potentials, a correction for Pulay stress, and 8 k-points, moved a quarter of a step off Γ. Its cations' order is the one in that cell whose pair correlations are nearest to a random alloy's. The learned potential PET-MAD searched for distortions from 34 shaken starts, and PBEsol relaxed its lowest 3 minima and went on from the lowest. Each functional relaxed the atoms and the lattice itself, and went on downhill wherever a vibration at Γ was unstable, alone or with a strain, whose stiffness was taken from the learned potential. So only distortions with this cell's period were tried. Each other phase has its own search and relaxations, in a cell and on a k-mesh of its own. HSE06's energies are for the r²SCAN+rVV10 structures, as PBEsol's on a fine k-mesh plus the hybrid's change from it on a coarse one.", "definitions": "A formula unit is that of the undoped host, SrTiO₃, with its share of any added or missing atoms. Energies have no zero-point or thermal part, and no surfaces. A cell's framework is the bonds of the cations on Ti's sites, up to 1.3 times each one's mean length. The cell counts as its phase while it keeps most of the ideal framework's bonds, gains few others, and keeps roughly its shape, so it may be tilted, distorted, or rebuilt around a dopant. Coordinations are Hoppe's effective ones. Other compounds of these elements, which weren't tried, may lie lower.", "known_errors": ["These energies have no check against measurements for such oxides.", "In four cases, finer k-meshes moved these energies by up to 1.5 meV per formula unit (6% of that difference), and HSE06's by up to 4 meV (1% of that one).", "A doped cell is one arrangement, and not an average over them. So the arrangement, and the cell's shape, can decide the sign of a change, and of a trend with the share.", "The learned potential slightly favours polar forms. Of the first 135 cells that were searched again from another seed, two ended lower, by 1 and 4 meV per formula unit. "], "a_formula_unit_could_split_into": {"perovskite SrTiO₃": 0.125, "perovskite CaTiO₃": 0.875}, "its energy over the compounds into which it could split, in meV per formula unit": {"r²SCAN+rVV10": 34.1, "PBEsol": 30.0, "LDA": 33.1, "HSE06": 28.2, "methods_agree_on_the_sign": "yes"}, "each_phase_in_r²SCAN+rVV10": {"perovskite": {"space_group": "Pm", "a_b_c_A": [3.824, 3.815, 3.826], "volume_per_formula_unit_A3": 55.82, "mean_bond_A_and_coordination": {"Ca": [2.484, 7.9], "Sr": [2.588, 8.8], "Ti": [1.953, 6.0]}, "framework's_bonds": {"ideal": 48, "lost": 0, "new": 0}, "largest_shift_from_an_ideal_site_A": 0.45, "HSE06_gap_eV": 3.94}, "perovskite SrTiO₃": {"space_group": "Cc", "a_b_c_A": [3.899, 3.899, 3.894], "volume_per_formula_unit_A3": 59.2, "mean_bond_A_and_coordination": {"Sr": [2.743, 11.7], "Ti": [1.949, 5.9]}, "framework's_bonds": {"ideal": 24, "lost": 0, "new": 0}, "largest_shift_from_an_ideal_site_A": 0.13, "HSE06_gap_eV": 3.49}, "perovskite CaTiO₃": {"space_group": "Pnma", "a_b_c_A": [3.813, 3.813, 3.802], "volume_per_formula_unit_A3": 55.25, "mean_bond_A_and_coordination": {"Ca": [2.462, 7.7], "Ti": [1.953, 6.0]}, "framework's_bonds": {"ideal": 24, "lost": 0, "new": 0}, "largest_shift_from_an_ideal_site_A": 0.44, "HSE06_gap_eV": 3.97}}, "run_times": ["a search with the learned potential PET-MAD, 3 runs (20 to 40 atoms): 93 to 167 s each on 16 vCPUs (AMD EPYC, Intel Xeon).", "PBEsol relaxation in VASP, 4 runs (40 atoms): 233 to 265 s each on 32 vCPUs (AMD EPYC, Intel Xeon).", "PBEsol forces on displaced atoms in VASP, 8 runs (40 atoms): 1,044 to 2,434 s each on 32 vCPUs (AMD EPYC, Intel Xeon).", "r²SCAN+rVV10 relaxation in VASP, 2 runs (40 atoms): 537 to 1,336 s each on 32 vCPUs (AMD EPYC).", "PBEsol permittivity and Born charges by perturbation theory in VASP, 2 runs (40 atoms): 1,143 to 2,022 s each on 32 vCPUs (AMD EPYC, Intel Xeon).", "r²SCAN+rVV10 forces on displaced atoms in VASP, 6 runs (40 atoms): 865 to 1,264 s each on 32 vCPUs (AMD EPYC).", "r²SCAN+rVV10 relaxation under constant forces in VASP, 5 runs (40 atoms): 878 to 1,563 s each on 32 vCPUs (AMD EPYC, Intel Xeon).", "r²SCAN+rVV10 levels on a fine mesh in VASP (40 atoms): 532 s on 32 vCPUs (Intel Xeon).", "PBEsol relaxation under constant forces in VASP, 2 runs (40 atoms): 695 to 767 s each on 32 vCPUs (AMD EPYC).", "PBEsol levels on a fine mesh in VASP, 2 runs (40 atoms): 341 to 577 s each on 32 vCPUs (AMD EPYC).", "LDA relaxation in VASP (40 atoms): 636 s on 32 vCPUs (Intel Xeon).", "LDA forces on displaced atoms in VASP, 2 runs (40 atoms): 832 to 1,163 s each on 32 vCPUs (AMD EPYC, Intel Xeon).", "LDA permittivity and Born charges by perturbation theory in VASP (40 atoms): 1,379 s on 32 vCPUs (AMD EPYC).", "LDA relaxation under constant forces in VASP, 2 runs (40 atoms): 478 to 588 s each on 32 vCPUs (AMD EPYC).", "LDA levels on a fine mesh in VASP (40 atoms): 602 s on 32 vCPUs (AMD EPYC).", "HSE06 single point in VASP, 3 runs (20 to 40 atoms): 371 to 925 s each on 32 vCPUs (AMD EPYC).", "dielectric-dependent hybrid single point in VASP (40 atoms): 684 s on 32 vCPUs (AMD EPYC).", "PBEsol relaxation in VASP, 4 runs (20 atoms): 103 to 316 s each on 16 vCPUs (AMD EPYC, Intel Xeon).", "PBEsol forces on displaced atoms in VASP, 4 runs (20 atoms): 582 to 1,289 s each on 16 vCPUs (AMD EPYC).", "r²SCAN+rVV10 relaxation in VASP, 3 runs (20 atoms): 293 to 1,237 s each on 16 vCPUs (AMD EPYC).", "PBEsol permittivity and Born charges by perturbation theory in VASP, 2 runs (20 atoms): 872 to 1,308 s each on 16 vCPUs (AMD EPYC).", "r²SCAN+rVV10 forces on displaced atoms in VASP, 6 runs (20 atoms): 498 to 1,066 s each on 16 vCPUs (AMD EPYC, Intel Xeon).", "LDA relaxation in VASP, 2 runs (20 atoms): 141 to 856 s each on 16 vCPUs (AMD EPYC).", "LDA forces on displaced atoms in VASP, 4 runs (20 atoms): 135 to 623 s each on 16 vCPUs (AMD EPYC).", "PBEsol levels on a fine mesh in VASP, 2 runs (20 atoms): 107 to 176 s each on 16 vCPUs (AMD EPYC, Intel Xeon)."]}